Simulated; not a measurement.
{"material": "Pnnm CuSe₂(010) on Fm-3m CaF₂(111)", "family": "metals on semiconductors and insulators", "design": {"substrate": "CaF2", "film": "CuSe2", "fit": 1}, "method": "One abrupt interface between two stoichiometric slabs in vacuum, at 0 K, with the film strained to the substrate. Indices are on the axes of each space group's standard setting. Each crystal was relaxed beforehand in r²SCAN+rVV10 in VASP. The learned potential PET-MAD ranked its faces and endings, and with D3 chose the arrangement, and but for magnetic metals and some other magnets set the film's thinning and inner displacements and each slab's far face, which DFT holds as they are. r²SCAN+rVV10 in our DFT code (PAW, 480 eV, dipole correction) relaxed up to 6 Å on each side of the interface, and the same atoms of each slab alone, for up to three pairs of endings. The values are those of the pair with the highest work of separation less the cost of its two cuts, which is the potential's less what the bare slabs gain in DFT. Band edges are those of the unstrained bulk crystals in HSE06, plus any spin–orbit shift from r²SCAN in VASP, lined up by the atoms' potentials in each slab's middle, and followed to the interface along any field there.", "check_against_measurements": {"summary": "The barriers were compared with published measurements on 249 pairs, whatever face was measured and with a pair's two barriers related by its measured gap, and were 0.45 eV off for electrons and 0.53 for holes (root mean square), with the largest misses on wide gaps. Their differences between two substrates under one metal beat predicting none, though for electrons only narrowly without the gaps of over 5 eV, but those between two metals on one substrate didn't: they were 0.44 eV off against 0.38, though 70% of those measured at 0.2 eV or more had the right sign. The works were compared with those of 62 pairs, mostly from liquid drops on ceramics or glass and then raised by 28% (the median by which the solid metals' calculated surface energies exceed their liquids' measured surface tensions), and were 0.76 J/m² too high on average, most of all on nitrides, SiC and diamond, and their differences were worse than predicting none (1.04 against 0.54 J/m²). The dipole is unchecked. Where two metals' barriers were calculated to differ by 0.65 eV or more, the measured difference was typically a third of that, so a ranking of metals is the calculation's, and may not hold in real contacts. The 25 electron barriers that were calculated at 0.6 eV or less, with 1.5 eV or more for holes, were 0.5 eV too low on average. About a fifth of the library was added after this comparison: most of its magnets, ordered alloys and semimetals, every crystal of over 24 atoms, and those with Pr, Nd or a noble gas. Eleven electron barriers with those metals, seven of them Cr's, were then 0.77 eV off, or 0.43 without Cr on BN, which was 2.2 eV too low. Three more were stopped unfinished.", "properties": {"electron barrier": {"bar": "missed, with an error in a change of substrate of 0.63 eV, against a bar of 0.40 and 1.31 for predicting no change", "least_change_taken_as_resolved": "0.65 eV"}, "hole barrier": {"bar": "missed, with an error in a change of substrate of 0.80 eV, against a bar of 0.40 and 1.71 for predicting no change", "least_change_taken_as_resolved": "0.8 eV"}}, "failed": {"a barrier's change between two metals on one substrate": "an error of 0.44 eV, against a bar of 0.40 and 0.38 for predicting no change", "work of separation": "an error in a change of 1.04 J/m², against a bar of 0.45 and 0.54 for predicting no change"}}, "known_limit": "Against measurements of liquid metals on crystals with a gap, this method's works of separation did worse than predicting no change. They are those of ideal, clean faces, and can be many times the measured ones, above all on diamond, SiC and nitrides. Our DFT code often warns that a k-mesh, which is shifted off Γ, lacks the crystal's symmetry. For 107 bulk crystals with that warning, the HSE06 gaps were within 0.1 eV of VASP's. Its effect on the slabs is untested.", "warnings": ["Nothing tests how far the two crystals would react in time, or whether this interface could be grown. Other faces, endings or oxygen contents can give very different values."], "substrate": {"formula": "CaF2", "space_group": "Fm-3m", "lattice_lengths_A": [5.427, 5.427, 5.427], "face": "(111)", "cells_in_the_ending": 1, "outer_planes_before_relaxing": "F, Ca at 0.8 Å, F at 1.6 Å", "on_the_relaxed_bare_face": "each element's outermost atom lies at a depth of 0.0 Å for F and 0.8 Å for Ca", "hse06_gap_eV": 9.49, "r2scan_rvv10_gap_without_spin_orbit_coupling_eV": 7.94, "spin_orbit_coupling_included": false, "bare_ionisation_energy_eV": 9.65, "bare_electron_affinity_eV": 0.16}, "film": {"formula": "CuSe2", "space_group": "Pnnm", "lattice_lengths_A": [5.006, 6.195, 3.737], "face": "(010)", "cells_in_the_ending": 1, "outer_planes_before_relaxing": "Se, Cu at 0.7 Å, Se at 1.4 Å", "on_the_relaxed_bare_face": "each element's outermost atom lies at a depth of 0.0 Å for Se and 0.9 Å for Cu", "note": "The lattice lengths are the unstrained crystal's, and the bare levels the strained film's.", "bare_work_function_eV": 5.21}, "fit": "4 cells of CuSe₂(010) on 6 of CaF₂(111), with [001] along [10-1], in 76.5 Å² and 156 atoms; the film is strained by +2.7% and −0.4% in the plane and −1.2% along its normal", "values": {"electron_barrier_eV": 4.98, "hole_barrier_eV": 4.52, "work_of_separation_J_per_m2": 0.24, "shortest_distance_across_A": 2.91, "interface_dipole_eV": 0.07}, "standard_errors": {}, "definitions": {"electron_barrier_eV": "The substrate's conduction edge less the Fermi level.", "hole_barrier_eV": "The Fermi level less the substrate's valence edge.", "work_of_separation_J_per_m2": "The energy to part the interface into two relaxed slabs, with the film still strained.", "shortest_distance_across_A": "The shortest distance between an atom of the substrate and one of the film.", "interface_dipole_eV": "How far joining raises the film's levels against the substrate's, from where a common vacuum level puts them."}, "search": ["the learned potential PET-MAD, with D3's dispersion, relaxed 32 placings, and has a work of separation of 0.30 J/m² for this one", "CaF₂ ends, before relaxing and in one cell of its face, in F, Ca at 0.8 Å, F at 1.6 Å", "CuSe₂ ends, before relaxing and in one cell of its face, in Se, Cu at 0.7 Å, Se at 1.4 Å"], "other_endings": [], "bonding": "shortest distance across 2.91 Å (Se–F, the film's atom first); contacts within 1.17 times their covalent radii and 0.7 Å of both atoms' shortest: Se–Ca 1.3 per nm² at 3.46 Å", "structure": {"cell_A": [[3.837, 0.0, 0.0], [0.0, 19.94, 0.0], [0.0, 0.0, 44.8]], "symbols": "F Ca F F Ca F F Ca F F Ca F F Ca F F Ca F F Ca F F Ca F F Ca F F Ca F F Ca F F Ca F F Ca F F Ca F F Ca F F Ca F F Ca F F Ca F F Ca F F Ca F F Ca F F Ca F F Ca F F Ca F F Ca F F Ca F F Ca F F Ca F F Ca F F Ca F F Ca F F Ca F F Ca F F Ca F F Ca F F Ca F Se Cu Se Se Cu Se Se Cu Se Se Cu Se Se Cu Se Se Cu Se Se Cu Se Se Cu Se Se Cu Se Se Cu Se Se Cu Se Se Cu Se Se Cu Se Se Cu Se Se Cu Se Se Cu Se", "substrate_atoms": 108, "positions_from_the_learned_potential_A": [[0.0, 0.0, 7.19], [1.92, 1.11, 8.0], [0.0, 2.22, 8.79], [1.92, 1.11, 10.33], [3.83, 2.21, 11.11], [0.0, 19.94, 11.9], [0.0, 2.22, 13.47], [0.0, 0.0, 14.25], [1.92, 1.11, 15.04], [0.0, 0.0, 16.6], [1.92, 1.11, 17.39], [0.0, 2.22, 18.17], [1.91, 1.12, 19.75], [3.83, 2.23, 20.53], [3.82, 0.02, 21.3], [3.83, 2.24, 22.92], [3.81, 19.93, 23.6], [1.91, 1.03, 24.48], [1.92, 3.33, 7.19], [0.0, 4.43, 8.0], [1.92, 5.54, 8.79], [0.0, 4.43, 10.33], [1.92, 5.54, 11.11], [1.92, 3.32, 11.9], [1.92, 5.54, 13.47], [1.92, 3.32, 14.25], [0.0, 4.43, 15.04], [1.92, 3.32, 16.6], [3.84, 4.43, 17.39], [1.92, 5.54, 18.17], [3.84, 4.43, 19.75], [1.92, 5.53, 20.53], [1.91, 3.32, 21.36], [1.93, 5.52, 22.89], [1.9, 3.33, 23.7], [3.83, 4.48, 24.55], [0.0, 6.65, 7.19], [1.92, 7.75, 8.0], [0.0, 8.86, 8.79], [1.92, 7.75, 10.33], [3.83, 8.86, 11.11], [0.0, 6.64, 11.9], [0.0, 8.86, 13.47], [3.84, 6.65, 14.25], [1.92, 7.75, 15.04], [3.84, 6.65, 16.6], [1.92, 7.75, 17.39], [0.0, 8.86, 18.17], [1.93, 7.75, 19.75], [0.01, 8.86, 20.5], [0.01, 6.64, 21.32], [0.04, 8.87, 22.82], [0.03, 6.66, 23.63], [1.99, 7.79, 24.38], [1.92, 9.97, 7.19], [0.0, 11.08, 8.0], [1.92, 12.19, 8.79], [0.0, 11.08, 10.33], [1.92, 12.18, 11.11], [1.92, 9.97, 11.9], [1.92, 12.19, 13.47], [1.92, 9.97, 14.25], [0.0, 11.08, 15.04], [1.92, 9.97, 16.6], [3.84, 11.08, 17.39], [1.92, 12.19, 18.17], [0.01, 11.09, 19.75], [1.93, 12.2, 20.53], [1.94, 9.99, 21.3], [1.93, 12.2, 22.93], [1.94, 9.96, 23.6], [0.01, 10.99, 24.49], [0.0, 13.3, 7.19], [1.92, 14.4, 8.0], [0.0, 15.51, 8.79], [1.92, 14.4, 10.33], [3.83, 15.51, 11.11], [0.0, 13.29, 11.9], [0.0, 15.51, 13.47], [3.84, 13.29, 14.25], [1.92, 14.4, 15.04], [3.84, 13.29, 16.6], [1.92, 14.4, 17.39], [0.0, 15.51, 18.17], [1.92, 14.4, 19.75], [3.83, 15.5, 20.53], [0.01, 13.29, 21.36], [3.82, 15.49, 22.88], [0.01, 13.3, 23.7], [1.92, 14.45, 24.54], [1.92, 16.62, 7.19], [0.0, 17.72, 8.0], [1.92, 18.83, 8.79], [0.0, 17.72, 10.33], [1.92, 18.83, 11.11], [1.92, 16.61, 11.9], [1.92, 18.83, 13.47], [1.92, 16.62, 14.25], [0.0, 17.72, 15.04], [1.92, 16.62, 16.6], [3.84, 17.72, 17.39], [1.92, 18.83, 18.17], [3.83, 17.72, 19.75], [1.9, 18.83, 20.5], [1.91, 16.61, 21.32], [1.88, 18.84, 22.82], [1.88, 16.63, 23.63], [3.76, 17.76, 24.38], [2.86, 9.64, 37.61], [0.94, 8.31, 36.72], [2.86, 6.65, 36.36], [0.94, 9.24, 34.46], [2.86, 5.79, 33.84], [0.94, 7.33, 33.11], [2.81, 9.81, 31.41], [0.87, 8.29, 30.69], [2.78, 6.76, 30.1], [0.78, 9.15, 28.1], [2.65, 5.77, 27.85], [0.69, 7.06, 26.98], [2.86, 14.63, 37.61], [0.94, 13.3, 36.72], [2.86, 11.64, 36.36], [0.94, 14.23, 34.46], [2.86, 10.78, 33.84], [0.94, 12.31, 33.11], [2.9, 14.81, 31.44], [0.94, 13.25, 30.72], [2.83, 11.71, 30.06], [1.04, 14.11, 28.26], [2.73, 10.81, 27.75], [0.85, 12.19, 26.92], [2.86, 19.61, 37.61], [0.94, 18.28, 36.72], [2.86, 16.62, 36.36], [0.94, 19.21, 34.46], [2.86, 15.76, 33.84], [0.94, 17.3, 33.11], [2.91, 19.78, 31.41], [1.01, 18.26, 30.7], [2.94, 16.72, 30.1], [1.11, 19.12, 28.1], [3.07, 15.74, 27.85], [1.19, 17.03, 26.98], [2.86, 4.66, 37.61], [0.94, 3.33, 36.72], [2.86, 1.67, 36.36], [0.94, 4.26, 34.46], [2.86, 0.81, 33.84], [0.94, 2.34, 33.11], [2.81, 4.84, 31.44], [0.93, 3.29, 30.72], [2.88, 1.75, 30.06], [0.84, 4.15, 28.26], [2.98, 0.83, 27.76], [1.02, 2.22, 26.92]], "relaxed_positions_A": [[0.0, 0.0, 7.19], [1.92, 1.11, 8.0], [0.0, 2.22, 8.79], [1.92, 1.11, 10.33], [3.83, 2.21, 11.11], [0.0, 19.94, 11.9], [0.0, 2.22, 13.47], [0.0, 0.0, 14.25], [1.92, 1.11, 15.04], [0.0, 0.0, 16.6], [1.92, 1.11, 17.39], [0.0, 2.22, 18.17], [1.91, 1.12, 19.73], [3.83, 2.23, 20.52], [3.82, 0.02, 21.28], [3.84, 2.24, 22.88], [3.82, 19.93, 23.59], [1.92, 1.04, 24.42], [1.92, 3.33, 7.19], [0.0, 4.43, 8.0], [1.92, 5.54, 8.79], [0.0, 4.43, 10.33], [1.92, 5.54, 11.11], [1.92, 3.32, 11.9], [1.92, 5.54, 13.47], [1.92, 3.32, 14.25], [0.0, 4.43, 15.04], [1.92, 3.32, 16.6], [3.84, 4.43, 17.39], [1.92, 5.54, 18.17], [3.84, 4.43, 19.74], [1.92, 5.53, 20.52], [1.92, 3.32, 21.33], [1.93, 5.52, 22.86], [1.91, 3.33, 23.68], [3.83, 4.47, 24.49], [0.0, 6.65, 7.19], [1.92, 7.75, 8.0], [0.0, 8.86, 8.79], [1.92, 7.75, 10.33], [3.83, 8.86, 11.11], [0.0, 6.64, 11.9], [0.0, 8.86, 13.47], [3.84, 6.65, 14.25], [1.92, 7.75, 15.04], [3.84, 6.65, 16.6], [1.92, 7.75, 17.39], [0.0, 8.86, 18.17], [1.93, 7.75, 19.73], [0.01, 8.86, 20.5], [0.01, 6.64, 21.3], [0.03, 8.87, 22.8], [0.03, 6.66, 23.62], [1.98, 7.79, 24.33], [1.92, 9.97, 7.19], [0.0, 11.08, 8.0], [1.92, 12.19, 8.79], [0.0, 11.08, 10.33], [1.92, 12.18, 11.11], [1.92, 9.97, 11.9], [1.92, 12.19, 13.47], [1.92, 9.97, 14.25], [0.0, 11.08, 15.04], [1.92, 9.97, 16.6], [3.84, 11.08, 17.39], [1.92, 12.19, 18.17], [0.01, 11.09, 19.73], [1.92, 12.2, 20.52], [1.93, 9.99, 21.28], [1.92, 12.21, 22.88], [1.93, 9.96, 23.59], [-0.01, 11.01, 24.42], [0.0, 13.3, 7.19], [1.92, 14.4, 8.0], [0.0, 15.51, 8.79], [1.92, 14.4, 10.33], [3.83, 15.51, 11.11], [0.0, 13.29, 11.9], [0.0, 15.51, 13.47], [3.84, 13.29, 14.25], [1.92, 14.4, 15.04], [3.84, 13.29, 16.6], [1.92, 14.4, 17.39], [0.0, 15.51, 18.17], [1.92, 14.4, 19.74], [3.83, 15.5, 20.52], [0.0, 13.29, 21.33], [3.82, 15.49, 22.86], [0.0, 13.3, 23.68], [1.92, 14.44, 24.49], [1.92, 16.62, 7.19], [0.0, 17.72, 8.0], [1.92, 18.83, 8.79], [0.0, 17.72, 10.33], [1.92, 18.83, 11.11], [1.92, 16.61, 11.9], [1.92, 18.83, 13.47], [1.92, 16.62, 14.25], [0.0, 17.72, 15.04], [1.92, 16.62, 16.6], [3.84, 17.72, 17.39], [1.92, 18.83, 18.17], [3.83, 17.72, 19.73], [1.91, 18.83, 20.5], [1.91, 16.61, 21.3], [1.89, 18.84, 22.8], [1.89, 16.63, 23.62], [3.77, 17.76, 24.33], [2.86, 9.6, 37.68], [0.94, 8.27, 36.78], [2.86, 6.61, 36.42], [0.94, 9.2, 34.52], [2.86, 5.75, 33.91], [0.94, 7.29, 33.18], [2.83, 9.78, 31.4], [0.9, 8.26, 30.81], [2.81, 6.75, 30.14], [0.84, 9.19, 27.97], [2.72, 5.75, 27.88], [0.77, 7.04, 26.98], [2.86, 14.59, 37.68], [0.94, 13.25, 36.78], [2.86, 11.6, 36.42], [0.94, 14.18, 34.52], [2.86, 10.73, 33.91], [0.94, 12.27, 33.18], [2.9, 14.79, 31.46], [0.96, 13.23, 30.78], [2.85, 11.7, 30.07], [1.04, 14.14, 28.24], [2.79, 10.8, 27.73], [0.9, 12.2, 26.92], [2.86, 19.57, 37.68], [0.94, 18.24, 36.78], [2.86, 16.58, 36.42], [0.94, 19.17, 34.52], [2.86, 15.72, 33.91], [0.94, 17.26, 33.18], [2.89, 19.75, 31.4], [0.98, 18.23, 30.81], [2.91, 16.72, 30.14], [1.05, 19.16, 27.97], [3.0, 15.72, 27.88], [1.12, 17.01, 26.98], [2.86, 4.62, 37.68], [0.94, 3.28, 36.78], [2.86, 1.63, 36.42], [0.94, 4.21, 34.52], [2.86, 0.76, 33.91], [0.94, 2.3, 33.18], [2.82, 4.82, 31.46], [0.92, 3.26, 30.77], [2.87, 1.73, 30.07], [0.85, 4.17, 28.24], [2.93, 0.83, 27.73], [0.98, 2.23, 26.92]], "largest_force_eV_per_A": 0.039}, "run_times": ["structure search with the learned potential PET-MAD and D3 (156 atoms): 244 s on 16 vCPUs (AMD EPYC).", "r²SCAN+rVV10 potentials and edges of a bulk crystal in our DFT code (3 atoms): 9 s on 16 vCPUs (Intel Xeon).", "HSE06 band edges of a bulk crystal in our DFT code (3 atoms): 5 s on 16 vCPUs (Intel Xeon).", "r²SCAN+rVV10 relaxation of a slab in our DFT code, 3 runs (48 to 156 atoms): 58 to 842 s each on 16 vCPUs (AMD EPYC).", "r²SCAN+rVV10 single point of a slab in our DFT code, 3 runs (48 to 156 atoms): 55 to 355 s each on 16 vCPUs (AMD EPYC, Intel Xeon)."]}